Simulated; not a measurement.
{"formula": "Ba4PtRe2O12", "space_group": "C2/m", "property": "effective masses", "method": {"name": "r²SCAN without spin–orbit coupling or phonons, as the bare bands' conductivity masses, averaged over each edge's carriers at 300 K", "program": "The DFT code and BoltzTraP2 26.3.1", "known_error": "We have no test on bands as narrow as its holes', whose masses depend strongly on the functional, and whose real carriers often hop as small polarons, while in our tests the electrons' masses of 12 semiconductors were 8% off HSE06's."}, "notes": ["A carrier's mass is the harmonic mean over directions.", "The distance to the next band is the least at one k-point, among the states within 0.1 eV of the edge.", "Spin–orbit coupling on its heavy atoms can change the masses markedly.", "Values are capped at 50 mₑ. A heavier mass is only rough, and the interpolation's noise can make it far too light.", "Coordinates of k are in the reciprocal axes of the conventional cell.", "The remaining notes are on the crystal's structure and ground state.", "With spin–orbit coupling a gap in r²SCAN is usually too narrow, so it needn't be nearer the real one than the gap without."], "caution": "The crystal's structure or ground state is in some doubt; see the notes after the results.", "values": {"electron_mass_mₑ": 1.5, "electron_masses_by_direction_mₑ": {"along b": 0.98, "at 6° from c": 1.4, "at 6° from the normal to the bc plane": 3.4}, "electron_density_of_states_mass_mₑ": 1.6, "effective_density_of_conduction_states_at_300_K_per_cm3": 4.9e+19, "conduction_bottom_at": "zone-boundary point k = (1, 0, 0)", "distance_to_the_next_conduction_band_eV": 0.32, "hole_mass_mₑ": 3.3, "hole_masses_by_direction_mₑ": {"along b": 1.1, "at 3° from c": 30, "at 3° from the normal to the bc plane": "over 50"}, "hole_density_of_states_mass_mₑ": 9.0, "effective_density_of_valence_states_at_300_K_per_cm3": 6.7e+20, "valence_top_at": "zone-boundary point k = (0.5, 0.5, −0.5)", "distance_to_the_next_valence_band_eV": 0.23}, "structure": {"cell": {"a": 10.494, "b": 5.56, "c": 9.811, "beta": 102.49}, "sites": [["Ba", "4i", 0.1431, 0, 0.3984], ["Ba", "4i", 0.2542, 0, 0.8524], ["Pt", "2a", 0, 0, 0], ["Re", "4i", 0.4568, 0, 0.2648], ["O", "4i", 0.31, 0, 0.1254], ["O", "4i", 0.3723, 0, 0.6313], ["O", "8j", 0.0278, 0.2457, 0.1558], ["O", "8j", 0.1021, 0.2636, 0.6369]], "relaxed_in": "r²SCAN", "starting_structure": "a guess, made by putting other elements into another crystal's structure, and relaxing or resizing it with learned potentials"}, "ground_state": {"method": "r²SCAN", "program": "dft", "energy_above_hull_meV_per_atom": 0, "magnetic_order": "none"}, "notes_on_the_results": {"notes": ["Holes, whose edge lies at the zone-boundary point k = (0.5, 0.5, −0.5): 1.15 mₑ along b, 30.1 at 3° from c and 630 at 3° from the normal to the bc plane, with a harmonic mean of 3.31. Their density-of-states mass, with all bands and valleys, is 8.96 mₑ. At the edge's own wavevector, the next band lies 0.38 eV lower. Among the states within 0.1 eV of the edge, that vertical distance falls to about 0.23 eV.", "The remaining notes are on the crystal's structure and ground state.", "In our tests on compounds of Rh, Ir, Pd, Pt or Au with oxygen or a halogen, so narrow a gap in r²SCAN was typically 45 to 65% narrower than HSE06's, which may itself be too wide."]}, "run_times": {"this_property": ["r²SCAN single point with band energies, 5 runs (19 atoms, 32 k-points): from 9 s (bands at 320 k-points) to 29 s (bands at 299 k-points) on 16 vCPUs, summing to 85 s.", "r²SCAN single point with band energies (19 atoms, 32 k-points, bands at 1 k-point): 24 s on 4 vCPUs (Intel Xeon).", "BoltzTraP2, band interpolation and Boltzmann transport (19 atoms, 6 bands, 583 irreducible k-points): 7 s on 4 vCPUs (AMD EPYC).", "Together these used 25 vCPU-minutes."]}}